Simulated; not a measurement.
{"series": "Adsorption of W(CO)6 on bixbyite In₂O₃(111)", "what_changes": "how the surface is ended", "about": "These values are gathered from the members' own records, and the series may have further members that aren't given here. A pair of members is compared in the methods that have both. The methods disagree on it if two put it in opposite orders, each by more than any stated margin, and it's otherwise too close to tell if one is within that margin. Signs are counted likewise. A percentage is null where the mean size is within the margin. Agreement between methods doesn't show that they're right.", "quantities": [{"quantity": "adsorption energy, in eV", "methods_and_checks": ["Plane-wave PAW DFT, with one adsorbate in a periodic slab's cell. A learned potential proposed the poses, r²SCAN+rVV10 relaxed the best, and the other functionals took its lowest structure, which they relaxed again on metals and left as it was elsewhere, so another form may be lower in them. Each value is for the lowest structure found in which the adsorbate stays whole, counted from the clean slab and the free adsorbate, and is negative for binding. A member that reacted in every start, or in effect in its lowest structure, is missing. Reactions weren't searched for and no barrier was calculated, so a member with no remark on a lower product may be only metastable too. Members can also differ in their cell, as each one's coverage shows, and unlike surfaces in their slab's thickness and in how fully they're ended."], "members": [{"member": "bare bixbyite In₂O₃(111)", "note": "0.6 per nm²; C bonded to the surface's O at 1.33 Å, with 1 In–O bond of the slab opened; its class is unchecked against measurements; its own record has a doubt", "r²SCAN+rVV10": -1.14, "rev-vdW-DF2": -0.66, "RPBE-D3": -0.37, "HSE06-D3": -1.29}, {"member": "fluorinated bixbyite In₂O₃(111), with 3.4 bridging F per nm²", "note": "0.6 per nm²; O partly bonded to the surface's In at 2.60 Å; its class is unchecked against measurements", "r²SCAN+rVV10": -0.72, "rev-vdW-DF2": -0.47, "RPBE-D3": -0.53, "HSE06-D3": -0.81, "ωB97M-V": -0.74}, {"member": "hydroxylated bixbyite In₂O₃(111), with 3.4 bridging OH per nm²", "note": "0.6 per nm²; C bonded to the surface's O at 1.26 Å, hydrogen-bonded, with 2 In–O bonds of the slab opened, reaching below the outermost atoms; its class is unchecked against measurements", "r²SCAN+rVV10": -0.97, "rev-vdW-DF2": -0.54, "RPBE-D3": -0.35, "HSE06-D3": -1.13, "ωB97M-V": -0.85}], "agreement": {"margin": 0.05, "all methods": {"on_each_member's_sign": {"agree": 3, "disagree": 0}, "on_each_pair's_order": {"agree": 0, "disagree": 2, "too_close_to_tell": 1}}, "rev-vdW-DF2 against r²SCAN+rVV10": {"on_each_member's_sign": {"agree": 3, "disagree": 0}, "on_each_pair's_order": {"agree": 3, "disagree": 0}, "mean_difference": 0.387, "mean_absolute_difference_as_percent_of_the_mean_size": 41.0, "mean_absolute_difference_in_changes_between_members_as_percent_of_their_mean_size": 54.8}, "RPBE-D3 against r²SCAN+rVV10": {"on_each_member's_sign": {"agree": 3, "disagree": 0}, "on_each_pair's_order": {"agree": 0, "disagree": 2, "too_close_to_tell": 1}, "mean_difference": 0.527, "mean_absolute_difference_as_percent_of_the_mean_size": 55.8, "mean_absolute_difference_in_changes_between_members_as_percent_of_their_mean_size": 138.1}, "HSE06-D3 against r²SCAN+rVV10": {"on_each_member's_sign": {"agree": 3, "disagree": 0}, "on_each_pair's_order": {"agree": 3, "disagree": 0}, "mean_difference": -0.133, "mean_absolute_difference_as_percent_of_the_mean_size": 14.1, "mean_absolute_difference_in_changes_between_members_as_percent_of_their_mean_size": 16.7}, "ωB97M-V against r²SCAN+rVV10": {"on_each_member's_sign": {"agree": 2, "disagree": 0}, "on_each_pair's_order": {"agree": 1, "disagree": 0}, "mean_difference": 0.05, "mean_absolute_difference_as_percent_of_the_mean_size": 8.3, "mean_absolute_difference_in_changes_between_members_as_percent_of_their_mean_size": 56.0}}}]}